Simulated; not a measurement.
{"material": "P6₃mc BeO(10-10) on R-3c Ga₂O₃(10-11)", "family": "junctions of semiconductors and insulators", "design": {"substrate": "Ga2O3 R-3c", "film": "BeO", "fit": 1}, "method": "One abrupt interface between two stoichiometric slabs in vacuum, at 0 K, with the film strained to the substrate. Indices are on the axes of each space group's standard setting. Each crystal was relaxed beforehand in r²SCAN+rVV10 in VASP. The learned potential PET-MAD ranked its faces and endings, and with D3 chose the arrangement, and but for magnetic metals and some other magnets set the film's thinning and inner displacements and each slab's far face, which DFT holds as they are. r²SCAN+rVV10 in our DFT code (PAW, 480 eV, dipole correction) relaxed up to 6 Å on each side of the interface, and the same atoms of each slab alone, for up to three pairs of endings. The values are those of the pair with the highest work of separation less the cost of its two cuts, which is the potential's less what the bare slabs gain in DFT. Band edges are those of the unstrained bulk crystals in HSE06, plus any spin–orbit shift from r²SCAN in VASP, lined up by the atoms' potentials in each slab's middle, and followed to the interface along any field there.", "check_against_measurements": {"summary": "The valence offsets were compared with published measurements on 103 pairs, whatever face was measured, and the conduction offsets on 40, many of them derived from measured gaps. They were 0.91 and 0.93 eV off (root mean square). Half of the valence offsets were within 0.38 eV, but 19 missed by over 1 eV, and the worst by 3.9 eV. Sorted afterwards, those with a face that is said to be made neutral by a partly filled plane, or with a warning of a field, did no better than predicting no change, and those with a gap of over 6 eV were about 1.2 eV off. The work and the dipole are unchecked. About a fifth of the library was added after this comparison: most of its magnets, ordered alloys and semimetals, every crystal of over 24 atoms, and those with Pr, Nd or a noble gas.", "properties": {"valence offset": {"bar": "missed, with a mean error in a change of 0.92 eV, against a bar of 0.35 and 1.76 for predicting no change", "least_change_taken_as_resolved": "0.95 eV"}, "conduction offset": {"bar": "missed, with a mean error in a change of 0.70 eV, against a bar of 0.35 and 1.42 for predicting no change", "least_change_taken_as_resolved": "0.95 eV"}}}, "known_limit": "Our DFT code often warns that a k-mesh, which is shifted off Γ, lacks the crystal's symmetry. For 107 bulk crystals with that warning, the HSE06 gaps were within 0.1 eV of VASP's. Its effect on the slabs is untested.", "warnings": ["Nothing tests how far the two crystals would react in time, or whether this interface could be grown. Other faces, endings or oxygen contents can give very different values."], "substrate": {"formula": "Ga2O3", "space_group": "R-3c", "lattice_lengths_A": [4.985, 4.985, 13.421], "face": "(10-11)", "cells_in_the_ending": 1, "outer_planes_before_relaxing": "O, Ga at 0.4 Å, O at 0.8 Å, Ga at 1.2 Å", "on_the_relaxed_bare_face": "each element's outermost atom lies at a depth of 0.0 Å for O and 0.7 Å for Ga", "hse06_gap_eV": 4.63, "r2scan_rvv10_gap_without_spin_orbit_coupling_eV": 3.53, "spin_orbit_coupling_included": true, "bare_ionisation_energy_eV": 9.12, "bare_electron_affinity_eV": 4.48}, "film": {"formula": "BeO", "space_group": "P6_3mc", "lattice_lengths_A": [2.689, 2.689, 4.366], "face": "(10-10)", "cells_in_the_ending": 1, "outer_planes_before_relaxing": "BeO, BeO at 0.8 Å, BeO at 2.3 Å", "on_the_relaxed_bare_face": "each element's outermost atom lies at a depth of 0.0 Å for O and 0.2 Å for Be", "note": "The lattice lengths are the unstrained crystal's, and the bare levels the strained film's.", "hse06_gap_eV": 9.59, "r2scan_rvv10_gap_without_spin_orbit_coupling_eV": 8.51, "spin_orbit_coupling_included": false, "bare_ionisation_energy_eV": 8.53, "bare_electron_affinity_eV": -1.06}, "fit": "2 cells of BeO(10-10) on 1 of Ga₂O₃(10-11), with [1-213] along [1-210], in 23.4 Å² and 101 atoms; the film is strained by +3.8% and −3.9% in the plane and +0.2% along its normal", "values": {"valence_offset_eV": 0.33, "conduction_offset_eV": 5.29, "work_of_separation_J_per_m2": 2.54, "shortest_distance_across_A": 1.59, "interface_dipole_eV": -0.25, "alignment": "staggered (type II), with the lower conduction edge in Ga₂O₃ and the higher valence edge in BeO"}, "standard_errors": {}, "definitions": {"valence_offset_eV": "The film's valence edge less the substrate's.", "conduction_offset_eV": "The film's conduction edge less the substrate's.", "work_of_separation_J_per_m2": "The energy to part the interface into two relaxed slabs, with the film still strained.", "shortest_distance_across_A": "The shortest distance between an atom of the substrate and one of the film.", "interface_dipole_eV": "How far joining raises the film's levels against the substrate's, from where a common vacuum level puts them."}, "search": ["the learned potential PET-MAD, with D3's dispersion, relaxed 32 placings, and has a work of separation of 2.58 J/m² for this one", "Ga₂O₃ ends, before relaxing and in one cell of its face, in O, Ga at 0.4 Å, O at 0.8 Å, Ga at 1.2 Å", "BeO ends, before relaxing and in one cell of its face, in BeO, BeO at 0.8 Å, BeO at 2.3 Å"], "other_endings": [], "bonding": "shortest distance across 1.59 Å (Be–O, the film's atom first); contacts within 1.17 times their covalent radii and 0.7 Å of both atoms' shortest: Be–O 8.5 per nm² at 1.59–1.89 Å, O–Ga 4.3 per nm² at 1.86 Å", "structure": {"cell_A": [[4.985, 0.0, 0.0], [-2.493, 4.7, 0.0], [0.0, 0.0, 48.0]], "symbols": "O Ga O Ga O O Ga O Ga O O Ga O Ga O O Ga O Ga O O Ga O Ga O O Ga O Ga O O Ga O Ga O O Ga O Ga O O Ga O Ga O Be O Be O Be O Be O Be O Be O Be O Be O Be O Be O Be O Be O Be O Be O Be O Be O Be O Be O Be O Be O Be O Be O Be O Be O Be O Be O Be O Be O", "substrate_atoms": 45, "positions_from_the_learned_potential_A": [[1.04, 4.53, 6.96], [2.55, 3.93, 7.7], [-1.2, 2.56, 7.81], [2.79, 0.97, 8.16], [0.96, 0.72, 8.45], [1.71, 3.15, 9.26], [0.03, 2.32, 9.36], [3.58, 0.95, 9.93], [2.49, 4.29, 10.51], [-0.74, 3.58, 10.7], [0.78, 1.32, 11.17], [2.5, 0.6, 11.52], [1.49, 3.94, 12.04], [0.0, 2.58, 12.42], [3.25, 1.84, 12.79], [-0.76, 4.33, 13.23], [2.49, 3.58, 13.61], [0.98, 2.24, 14.04], [2.49, 0.89, 14.47], [4.23, 0.15, 14.85], [3.25, 2.64, 15.29], [0.0, 1.89, 15.66], [1.51, 0.55, 16.1], [2.49, 3.9, 16.53], [0.76, 3.16, 16.9], [4.23, 0.95, 17.34], [2.49, 0.21, 17.72], [-1.51, 3.56, 18.15], [0.0, 2.22, 18.58], [1.74, 1.47, 18.96], [0.76, 3.96, 19.4], [2.49, 3.23, 19.78], [3.99, 1.88, 20.2], [2.47, 0.52, 20.61], [-1.73, 4.48, 21.0], [1.72, 2.26, 21.51], [-0.02, 1.48, 21.77], [3.48, 0.16, 22.2], [2.41, 3.46, 22.83], [-0.79, 2.82, 23.07], [0.71, 0.5, 23.51], [-0.0, 4.56, 23.78], [1.34, 3.21, 24.45], [-0.1, 1.79, 24.61], [3.19, 1.12, 24.89], [-1.05, 3.01, 40.81], [2.69, 2.21, 41.04], [2.82, 0.75, 40.4], [-1.07, 4.53, 40.32], [-0.31, 1.9, 38.71], [3.29, 1.02, 38.75], [2.2, 1.92, 37.99], [0.8, 1.01, 37.97], [-0.93, 3.08, 36.42], [2.66, 2.19, 36.43], [2.81, 0.73, 35.65], [-1.08, 4.54, 35.63], [-0.3, 1.91, 34.09], [3.29, 1.01, 34.1], [2.19, 1.91, 33.31], [0.79, 1.01, 33.3], [-0.93, 3.08, 31.75], [2.66, 2.19, 31.77], [2.81, 0.73, 30.98], [-1.08, 4.54, 30.97], [-0.31, 1.91, 29.42], [3.28, 1.01, 29.43], [0.94, 4.25, 28.65], [-0.45, 3.36, 28.65], [-0.95, 3.12, 27.1], [2.64, 2.23, 27.11], [2.77, 0.75, 26.37], [-1.05, 4.53, 26.34], [0.2, 0.66, 40.81], [1.44, 4.56, 41.04], [1.58, 3.1, 40.4], [0.18, 2.18, 40.32], [-1.56, 4.25, 38.71], [2.04, 3.37, 38.75], [0.95, 4.27, 37.99], [-0.45, 3.36, 37.97], [0.32, 0.73, 36.42], [1.42, 4.54, 36.43], [1.57, 3.08, 35.65], [0.17, 2.19, 35.63], [-1.55, 4.26, 34.09], [2.04, 3.36, 34.1], [0.94, 4.26, 33.31], [-0.45, 3.36, 33.3], [0.32, 0.73, 31.75], [1.42, 4.54, 31.77], [1.57, 3.08, 30.98], [0.17, 2.19, 30.97], [-1.55, 4.26, 29.43], [2.04, 3.37, 29.45], [2.18, 1.92, 28.65], [0.79, 1.0, 28.66], [0.34, 0.67, 27.12], [1.42, 4.53, 27.09], [1.55, 3.11, 26.29], [0.19, 2.17, 26.4]], "relaxed_positions_A": [[1.04, 4.53, 6.96], [2.55, 3.93, 7.7], [-1.2, 2.56, 7.81], [2.79, 0.97, 8.16], [0.96, 0.72, 8.45], [1.71, 3.15, 9.26], [0.03, 2.32, 9.36], [3.58, 0.95, 9.93], [2.49, 4.29, 10.51], [-0.74, 3.58, 10.7], [0.78, 1.32, 11.17], [2.5, 0.6, 11.52], [1.49, 3.94, 12.04], [0.0, 2.58, 12.42], [3.25, 1.84, 12.79], [-0.76, 4.33, 13.23], [2.49, 3.58, 13.61], [0.98, 2.24, 14.04], [2.49, 0.89, 14.47], [4.23, 0.15, 14.85], [3.25, 2.64, 15.29], [0.0, 1.89, 15.66], [1.51, 0.55, 16.1], [2.49, 3.9, 16.53], [0.76, 3.16, 16.9], [4.23, 0.95, 17.34], [2.49, 0.21, 17.72], [-1.51, 3.56, 18.15], [0.0, 2.22, 18.58], [1.74, 1.47, 18.96], [0.76, 3.96, 19.4], [2.49, 3.23, 19.79], [3.99, 1.88, 20.19], [2.47, 0.52, 20.61], [-1.73, 4.49, 20.99], [1.72, 2.26, 21.5], [-0.02, 1.47, 21.78], [3.48, 0.16, 22.2], [2.41, 3.46, 22.84], [-0.79, 2.81, 23.06], [0.72, 0.5, 23.49], [-0.0, 4.56, 23.79], [1.34, 3.21, 24.44], [-0.09, 1.78, 24.61], [3.19, 1.12, 24.88], [-1.04, 3.0, 40.83], [2.7, 2.2, 41.06], [2.83, 0.75, 40.42], [-1.06, 4.52, 40.34], [-0.3, 1.89, 38.72], [3.3, 1.01, 38.77], [2.21, 1.91, 38.01], [0.81, 1.0, 37.99], [-0.92, 3.08, 36.44], [2.67, 2.18, 36.45], [2.82, 0.73, 35.66], [-1.07, 4.53, 35.65], [-0.3, 1.9, 34.11], [3.29, 1.01, 34.12], [2.2, 1.9, 33.33], [0.8, 1.01, 33.32], [-0.92, 3.08, 31.77], [2.67, 2.18, 31.79], [2.82, 0.73, 31.0], [-1.07, 4.53, 30.99], [-0.29, 1.9, 29.44], [3.29, 1.01, 29.44], [0.95, 4.25, 28.66], [-0.45, 3.36, 28.66], [-0.94, 3.12, 27.1], [2.65, 2.22, 27.11], [2.78, 0.74, 26.37], [-1.05, 4.52, 26.33], [0.2, 0.65, 40.83], [1.45, 4.55, 41.06], [1.58, 3.1, 40.42], [0.19, 2.17, 40.34], [-1.55, 4.24, 38.72], [2.05, 3.36, 38.77], [0.96, 4.26, 38.01], [-0.44, 3.35, 37.99], [0.33, 0.73, 36.44], [1.42, 4.53, 36.45], [1.57, 3.08, 35.66], [0.18, 2.18, 35.65], [-1.54, 4.25, 34.11], [2.05, 3.36, 34.12], [0.95, 4.25, 33.33], [-0.45, 3.36, 33.32], [0.33, 0.73, 31.77], [1.42, 4.53, 31.79], [1.57, 3.08, 31.0], [0.18, 2.18, 30.99], [-1.54, 4.25, 29.45], [2.04, 3.36, 29.45], [2.19, 1.92, 28.67], [0.8, 1.0, 28.67], [0.36, 0.67, 27.13], [1.43, 4.53, 27.1], [1.55, 3.1, 26.32], [0.2, 2.17, 26.4]], "largest_force_eV_per_A": 0.064}, "run_times": ["structure search with the learned potential PET-MAD and D3 (101 atoms): 169 s on 16 vCPUs (Intel Xeon).", "r²SCAN+rVV10 potentials and edges of a bulk crystal in our DFT code, 2 runs (4 to 10 atoms): 3 to 5 s each on 16 vCPUs (AMD EPYC).", "HSE06 band edges of a bulk crystal in our DFT code, 2 runs (4 to 10 atoms): 4 to 7 s each on 16 vCPUs (AMD EPYC).", "r²SCAN+rVV10 relaxation of a slab in our DFT code, 3 runs (45 to 101 atoms): 27 to 148 s each on 16 vCPUs (AMD EPYC).", "r²SCAN+rVV10 single point of a slab in our DFT code, 3 runs (45 to 101 atoms): 21 to 104 s each on 16 vCPUs (AMD EPYC)."]}